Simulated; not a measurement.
{"film": "amorphous InGaZnO₄ (cooled at 3 K/ps)", "defect": "one H in an oxygen vacancy", "series": "Single H atoms in oxygen vacancies in amorphous InGaZnO₄ (cooled at 3 K/ps), from site to site", "method": "Plane-wave PAW DFT in our DFT code, at the one k-point (¼, ¼, ¼) and at the film's own fixed lattice. r²SCAN found the structures, with the middle of a smooth cutoff at 330 eV in the searches and then at 540 eV. HSE06, DD-PBE0 and HISS are single points at those structures, at 510 eV. DD-PBE0 has 1/ε∞ = 0.275 of exact exchange, by the film's calculated ε∞, and HISS is a double range-separated hybrid. An even number of electrons was relaxed without spin, and then tested for a lower magnetic state in r²SCAN, but in the hybrids only at saddles with a narrow gap. \"HSE06, relaxed\" is no single point, but has each structure converged again in HSE06. At each charge DFT relaxed starting structures about the site, and for a full shell that stayed there a learned potential proposed more. The lowest form at the site was taken, which needn't be the lowest in the cell. Where hops were searched, it then settled, step by step, into any lower minimum that it reaches with its electrons kept, either over less than 0.2 eV or, if that minimum is no hop away, by a way no higher than its lowest hop. Values are for the settled form unless they say otherwise. Only forms with the H on metal were searched, and a hydroxyl beside trapped electrons may lie lower. Further electrons count as the defect's if a metal within 4.2 Å of the H has a good share of them, so their trap may be a new bond beside it. Some starts at −1 moved metals or an O by 1 to 3 Å to make room for one, and how fast such a form arises is unknown. The learned potential followed up only the first round of those starts, and only where that gave a new or lower form. A hop moves an O or H by over 1.5 Å to another site, or changes what an H is bonded to. It keeps any trapped electrons at every minimum and saddle on its way, and in r²SCAN has a barrier back of at least 0.15 eV. Its barrier is r²SCAN's highest saddle over the start, with no zero-point energy or correction for images. Where it has several, those within 0.1 eV of that one were tested too, and some lower ones, as where its prefactor is large. Its rate adds the waiting time over any of them that lengthens the wait by a quarter or more in some method. An untested one may still be the slowest. A rate is along that one way, and counts no time in any minimum but the start. A hop's end may fall further. A single hop may be undone, so these aren't the activation energies of diffusion. Climbing-image nudged elastic bands (NEBs) ran towards the likeliest neighbouring minima. A saddle was sought at each hump, and any that converged was relaxed down both sides, until saddles, or NEBs with no hump, joined the two ends, or a few rounds had run. The lowest hops found are given, with each sort of end in turn. Rates are from harmonic transition-state theory with quantum modes and no thermal expansion, times Skodje and Truhlar's tunnelling factor for a parabolic barrier. A prefactor is one saddle's rate divided by exp(−barrier/kT), so it includes the zero-point energy, which the barrier leaves out. Every method's rate has r²SCAN's prefactor, in which any other mode within 15 cm⁻¹ of zero counts as 15. The modes are the whole cell's, at the lower cutoff. Structures and charges are r²SCAN's. In, Ga and Zn count as bonded to O within 2.65, 2.35 and 2.5 Å, and to H within 2.45, 2.2 and 2.25. A bond to O is broken or made if it passes that by 0.15 Å on both sides. Coordinates are in Å from the O, the vacant site, the H or the middle of two H.", "film's_making": "The film is modelled by 8 cubic, periodic and stoichiometric cells of 168 atoms, with no surface and no hydrogen of their own. A learned potential cooled each from a melt, at 3 K/ps from 1,900 to 700 K, at no pressure. r²SCAN relaxed the cells to zero pressure, though a cube keeps a shear stress of about 1 GPa, and aged them: it put a vacancy (neutral, and +2) or a proton at each O, or a hydride beside each metal atom, relaxed, undid that and relaxed again, and kept any form that was over 0.04 eV lower with no O–O or metal–metal bond. A wider search can still find lower ones. A sputtered or ALD film isn't made so, and its structure may differ.", "known_errors": "At 34 sites r²SCAN's search was repeated with twice the effort and another seed. Of their 50 lowest barriers, 37 stayed within 0.05 eV. The rest moved by a median of 24%, and three several-fold, mostly as the defect began in another form. At the full cutoff and with opposite finite differences, 12 hops' r²SCAN prefactors moved by 0.08 of a decade (root mean square; 20%), but the harmonic approximation itself wasn't tested. Converged again in cells eight times as large, in r²SCAN at the lower cutoff, 61 barriers moved by 0.10 eV (root mean square; 12% of their mean), and most where the defect rearranges the film widely. Nine more had saddles whose filled level lay over r²SCAN's conduction edge or within 0.3 eV of it, and at least four of those ionised. Even with their electrons kept at the defect, the nine fell by 25% on average (17% in HSE06 at those structures), and two by over 75%. At the same structures, 31 r²SCAN barriers differed in VASP by 0.05 eV (root mean square; 6%). Against the RPA at the same structures, 36 barriers of defects with H were on average 12% lower in r²SCAN, and 7 to 8% in HSE06 and DD-PBE0, while HISS's scattered by 12%. For 24 of bare vacancies, the root mean square difference was 5% in HSE06 and DD-PBE0, 10% in r²SCAN and 14% in HISS.", "lab_check": "We found no measured barrier or rate that is known to be this defect's, so these values are unchecked. Models of films' anneals and transistors' drift that were built on like calculations have missed their tests against measurements.", "cell": {"atoms": "In24 Ga24 Zn24 O96", "side_Å": 12.88, "film's_density_g/cm³": 5.88}, "site": "cell 5, site 127 (In2Zn), an O that was chosen at random, apart from its cell's others", "charges": [{"charge": "+1", "start": {"vacant_O_site_in_the_perfect_film": {"its_metals_(and_how_many_O_each_has)": "Zn at 1.87 Å (4 O), In at 2.04 Å (6 O), In at 2.04 Å (5 O)", "Bader_charge_e": -1.24, "electron's_potential_energy_over_the_mean_at_O_eV": 0.43}, "hydrogen_is": "H on metal", "hydrogen": [{"nearest_O_Å": 2.658, "its_metals": "Zn at 1.74 Å (3 O), In at 2.07 Å (4 O), In at 2.09 Å (5 O)", "Bader_charge_e": -0.47}]}, "search": "48 relaxations at neighbouring places, 42 NEBs and 46 saddles", "hops": [{"hop": "from H on metal to a hydroxyl", "saddles_on_the_way": 2, "H_moves_Å": [2.39], "film's_change": {"furthest_move": "In by 0.88 Å", "move_over_0.5_Å": "1 In and 1 Ga", "bonds_broken": "1 In–O", "bonds_made": "1 In–O and 1 Ga–O"}, "saddle": {"its_unstable_mode_moves_most": "H", "hydrogen": [{"nearest_O_Å": 1.528, "its_metals": "In at 2.18 Å (4 O), In at 2.26 Å (5 O)", "Bader_charge_e": -0.07}], "atoms_within_3.5_Å_of_the_moving_H_xyz": "H 0.00 0.00 0.00; O 1.06 1.09 0.09; In -0.77 -1.61 1.24; In -0.24 -1.37 -1.78; O -0.12 0.09 2.63; O 1.89 -1.00 -1.63; Ga 2.35 0.76 -1.25; Ga 0.50 2.78 0.52; O -1.33 2.45 0.79; Zn -2.95 0.35 0.04; O -0.81 0.32 -2.98; O -0.16 -3.10 -0.36; Ga -1.34 1.49 2.41; O -2.67 0.25 1.88; O 2.78 -0.75 1.64; In 1.98 0.85 2.65", "imaginary_wavenumber_cm⁻¹": 1255}, "end": {"hydrogen_is": "a hydroxyl", "hydrogen": [{"nearest_O_Å": 0.97, "next_O_Å": 2.47, "between_those_O_Å": 2.8, "nearest_O's_metals": "Ga at 1.85 Å (4 O), Ga at 2.23 Å (5 O)", "Bader_charge_e": 0.56}], "trapped_electrons": {"of_the_highest_filled_level": "Zn with 3 O has 13% (and gains 0.31 e), In with 4 O has 13% (and gains 0.51 e), In with 5 O has 10% (and gains 0.36 e)", "closest_of_those_metals": "Zn–In at 2.85 Å, against 3.20 in the perfect film"}}, "end_over_the_start_eV": {"r²SCAN": -0.15, "HSE06": -0.23, "DD-PBE0": -0.19, "HISS": 0.04, "HSE06, relaxed": -0.24}, "barrier_eV": {"r²SCAN": 1.34, "HSE06": 1.37, "DD-PBE0": 1.42, "HISS": 1.65, "HSE06, relaxed": 1.36}, "barrier's_range_across_methods": {"eV": 0.31, "percent_of_their_mean": 22}, "zero-point_change_eV": -0.1, "rates": {"100 °C": {"prefactor_THz": 2500.0, "log10_of_the_rate_per_second": {"r²SCAN": -2.6, "HSE06": -3.1, "DD-PBE0": -3.8, "HISS": -6.9, "HSE06, relaxed": -2.9}, "range_in_decades": 4.3, "H's_rate_over_D's": 3.8}, "250 °C": {"prefactor_THz": 780.0, "log10_of_the_rate_per_second": {"r²SCAN": 2.0, "HSE06": 1.7, "DD-PBE0": 1.2, "HISS": -1.0, "HSE06, relaxed": 1.8}, "range_in_decades": 3.0, "H's_rate_over_D's": 2.2}, "400 °C": {"prefactor_THz": 510.0, "log10_of_the_rate_per_second": {"r²SCAN": 4.7, "HSE06": 4.5, "DD-PBE0": 4.1, "HISS": 2.3, "HSE06, relaxed": 4.6}, "range_in_decades": 2.4, "H's_rate_over_D's": 1.8}}}, {"hop": "from H on metal to a hydroxyl", "saddles_on_the_way": 2, "H_moves_Å": [3.41], "film's_change": {"furthest_move": "In by 0.82 Å", "move_over_0.5_Å": "1 In and 1 O", "bonds_broken": "2 In–O", "bonds_made": "1 In–O"}, "saddle": {"its_unstable_mode_moves_most": "H", "hydrogen": [{"nearest_O_Å": 1.371, "next_O_Å": 2.74, "between_those_O_Å": 3.11, "nearest_O's_metals": "Zn at 1.93 Å (4 O), Ga at 1.95 Å (4 O), In at 2.27 Å (5 O)", "its_metals": "Zn at 1.91 Å (3 O), In at 2.05 Å (4 O), Zn at 2.24 Å (4 O)", "Bader_charge_e": -0.01}], "atoms_within_3.5_Å_of_the_moving_H_xyz": "H 0.00 0.00 0.00; O -0.47 -1.00 -0.81; Zn -0.55 1.41 1.16; In 2.01 0.13 -0.38; Zn -2.20 -0.36 -0.25; O 1.95 -1.61 1.07; O 1.38 1.74 -1.66; In 0.64 -2.88 -0.15; O -2.59 1.19 1.07; In 1.25 -0.38 2.76; O -0.87 2.98 -0.15; Ga -0.46 -1.67 -2.64; O 2.18 -1.15 -2.05; Zn -0.29 2.53 -2.10; O -0.51 -1.38 2.98; O -1.94 1.38 -2.33; O -0.48 1.56 3.09", "imaginary_wavenumber_cm⁻¹": 1336}, "end": {"hydrogen_is": "a hydroxyl", "hydrogen": [{"nearest_O_Å": 1.031, "next_O_Å": 1.57, "between_those_O_Å": 2.56, "nearest_O's_metals": "Ga at 1.91 Å (4 O), Zn at 1.94 Å (4 O)", "Bader_charge_e": 0.63}], "trapped_electrons": {"of_the_highest_filled_level": "Zn with 3 O has 14% (and gains 0.32 e), In with 4 O has 13% (and gains 0.46 e), In with 4 O has 11% (and gains 0.41 e)", "closest_of_those_metals": "Zn–In at 2.85 Å, against 3.20 in the perfect film"}}, "end_over_the_start_eV": {"r²SCAN": 0.44, "HSE06": 0.33, "DD-PBE0": 0.36, "HISS": 0.55, "HSE06, relaxed": 0.31}, "barrier_eV": {"r²SCAN": 1.56, "HSE06": 1.63, "DD-PBE0": 1.69, "HISS": 1.96, "HSE06, relaxed": 1.62}, "barrier's_range_across_methods": {"eV": 0.4, "percent_of_their_mean": 24}, "zero-point_change_eV": -0.1, "rates": {"100 °C": {"prefactor_THz": 1400.0, "log10_of_the_rate_per_second": {"r²SCAN": -5.9, "HSE06": -6.9, "DD-PBE0": -7.7, "HISS": -11.4, "HSE06, relaxed": -6.7}, "range_in_decades": 5.4, "H's_rate_over_D's": 4.3}, "250 °C": {"prefactor_THz": 370.0, "log10_of_the_rate_per_second": {"r²SCAN": -0.5, "HSE06": -1.2, "DD-PBE0": -1.7, "HISS": -4.3, "HSE06, relaxed": -1.0}, "range_in_decades": 3.9, "H's_rate_over_D's": 2.2}, "400 °C": {"prefactor_THz": 230.0, "log10_of_the_rate_per_second": {"r²SCAN": 2.7, "HSE06": 2.1, "DD-PBE0": 1.7, "HISS": -0.3, "HSE06, relaxed": 2.3}, "range_in_decades": 3.0, "H's_rate_over_D's": 1.8}}}, {"hop": "H moves among the metals", "saddles_on_the_way": 2, "H_moves_Å": [3.92], "film's_change": {"furthest_move": "In by 0.87 Å", "move_over_0.5_Å": "1 In, 1 Ga, 1 Zn and 1 O", "bonds_broken": "2 In–O and 3 Ga–O", "bonds_made": "2 In–O and 1 Zn–O"}, "saddle": {"its_unstable_mode_moves_most": "H", "hydrogen": [{"nearest_O_Å": 2.508, "its_metals": "Ga at 1.83 Å (3 O), In at 2.35 Å (5 O)", "Bader_charge_e": -0.46}], "atoms_within_3.5_Å_of_the_moving_H_xyz": "H 0.00 0.00 0.00; Ga 0.62 1.50 0.86; In 0.15 -2.10 -1.05; O 2.10 0.54 1.26; O -1.07 1.58 1.65; O -0.48 -0.65 -2.44; O 2.07 0.95 -1.64; Zn -2.67 -0.47 0.85; Ga 2.84 -0.09 -0.34; O -2.70 0.72 -0.70; O 2.24 -1.82 -0.67; Ga 1.04 0.20 -2.95; Ga -2.45 2.18 0.49; Ga -0.80 0.57 3.24; O -2.09 -0.87 2.55; Zn -2.13 0.22 -2.70", "imaginary_wavenumber_cm⁻¹": 367}, "end": {"hydrogen_is": "H on metal", "hydrogen": [{"nearest_O_Å": 2.598, "its_metals": "Ga at 1.63 Å (3 O), In at 2.23 Å (5 O)", "Bader_charge_e": -0.46}]}, "end_over_the_start_eV": {"r²SCAN": 1.41, "HSE06": 1.42, "DD-PBE0": 1.43, "HISS": 1.45, "HSE06, relaxed": 1.4}, "barrier_eV": {"r²SCAN": 2.52, "HSE06": 2.56, "DD-PBE0": 2.59, "HISS": 2.75, "HSE06, relaxed": 2.53}, "barrier's_range_across_methods": {"eV": 0.22, "percent_of_their_mean": 9}, "zero-point_change_eV": -0.08, "rates": {"100 °C": {"prefactor_THz": 850.0, "log10_of_the_rate_per_second": {"r²SCAN": -19.1, "HSE06": -19.7, "DD-PBE0": -20.1, "HISS": -22.2, "HSE06, relaxed": -19.3}, "range_in_decades": 3.0, "H's_rate_over_D's": 1.6}, "250 °C": {"prefactor_THz": 600.0, "log10_of_the_rate_per_second": {"r²SCAN": -9.5, "HSE06": -9.9, "DD-PBE0": -10.2, "HISS": -11.7, "HSE06, relaxed": -9.6}, "range_in_decades": 2.2, "H's_rate_over_D's": 1.5}, "400 °C": {"prefactor_THz": 520.0, "log10_of_the_rate_per_second": {"r²SCAN": -4.2, "HSE06": -4.5, "DD-PBE0": -4.7, "HISS": -5.9, "HSE06, relaxed": -4.3}, "range_in_decades": 1.7, "H's_rate_over_D's": 1.4}}}]}], "note_on_the_runs": "A run of rough relaxations has up to four, with the time of all and the steps of the longest.", "run_times": ["rough r²SCAN relaxations of a search, in our DFT code, 14 runs (168 atoms): 282 to 641 s each on 8 vCPUs (AMD EPYC).", "rough r²SCAN bands, with their saddles and descents, in our DFT code, 42 runs (168 atoms): 287 to 1,626 s each on 8 vCPUs (AMD EPYC, Intel Xeon).", "r²SCAN saddle search and single point, in our DFT code, 3 runs (168 atoms): 294 to 387 s each on 8 vCPUs (AMD EPYC, Intel Xeon).", "single points in HSE06, DD-PBE0, HISS, with the search for lower states, in our DFT code, 6 runs (168 atoms): 38 to 59 s each on one H200.", "HSE06 saddle search and single point, in our DFT code, 3 runs (168 atoms): 31 to 41 s each on one H200.", "r²SCAN relaxation and single point, in our DFT code, 3 runs (168 atoms): 217 to 274 s each on 8 vCPUs (AMD EPYC).", "HSE06 relaxation and single point, in our DFT code, 3 runs (168 atoms): 21 to 24 s each on one H200.", "the whole cell's rough r²SCAN force constants, by finite differences, in our DFT code, 4 runs (168 atoms): 151 to 184 s each on one H200."]}